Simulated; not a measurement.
{"material": "amorphous Si₄₇Ta₄₃Al₁₀ oxynitride with 35% N", "family": "silicate, aluminate and oxynitride glasses", "design": {"Al": 10, "Mg": 0, "Sr": 0, "La": 0, "Y": 0, "Sc": 0, "Ta": 43, "Ti": 0, "nitrogen": 35}, "nominal_atomic_percent": {"Si": 16.53, "Ta": 15.13, "Al": 3.52, "O": 42.13, "N": 22.69}, "method": "One small cell of this glass, which a learned potential quenched from the melt. r²SCAN in the DFT code relaxed the atoms without spin, in a cell whose volume the potential had set, and HSE06 was run on the result. A gap lies between a cell's highest filled and lowest empty levels at Γ, so tail and defect states count. The formation energy is from the elements' crystals and O₂ and N₂ molecules, with no correction. The quench is many orders of magnitude faster than any real melt's, and the glass has no hydrogen or pores, so a deposited film may be denser or lighter. This composition may crystallise, unmix or lose nitrogen when it is really melted.", "check_against_measurements": "None of these values has been checked against measurements.", "atoms_in_the_cell": {"Al": 3, "N": 17, "O": 33, "Si": 12, "Ta": 12}, "shows_crystalline_order": false, "formation_energy_ev_per_atom": -2.215, "r2scan_gap_ev": 2.631, "hse06_gap_ev": 3.518, "relaxation": {"converged": true, "steps": 7, "energy_change_ev": -0.412, "largest_force_left_ev_per_angstrom": 0.048}, "structure_from_the_learned_potential": {"cubic_cell_side_angstrom": 10.245, "positions_angstrom": {"Al": [[2.596, 8.266, 0.051], [3.033, 9.113, 7.564], [1.558, 7.02, 2.638]], "N": [[8.4, 3.056, 3.16], [5.177, 1.598, 1.242], [6.416, 9.211, 0.273], [3.95, 0.187, 3.393], [5.401, 7.646, 3.745], [6.033, 10.047, 5.847], [4.384, 2.949, 7.45], [5.966, 1.3, 9.088], [0.398, 6.444, 6.632], [8.012, 1.116, 0.928], [4.174, 7.382, 0.831], [2.949, 5.904, 3.085], [7.334, 1.976, 6.636], [5.442, 4.365, 9.998], [0.285, 1.974, 0.949], [8.899, 6.1, 0.939], [6.551, 6.964, 9.406]], "O": [[0.977, 1.298, 8.528], [3.698, 8.376, 6.132], [5.878, 2.266, 3.798], [2.301, 8.399, 3.389], [9.692, 7.044, 9.077], [9.276, 3.992, 6.549], [9.145, 9.443, 9.597], [2.657, 2.917, 9.958], [3.454, 2.734, 3.067], [2.261, 9.663, 1.157], [7.353, 4.515, 8.149], [0.937, 4.362, 4.846], [8.798, 9.042, 6.639], [2.037, 1.727, 5.8], [5.045, 5.571, 7.566], [8.285, 0.258, 3.79], [3.622, 4.51, 5.374], [1.15, 0.437, 3.635], [9.812, 1.148, 5.664], [6.188, 4.311, 5.572], [1.479, 4.001, 2.099], [1.709, 8.436, 8.604], [1.517, 3.957, 7.342], [8.147, 8.103, 2.069], [3.57, 0.568, 7.589], [4.084, 8.632, 8.988], [7.833, 5.748, 3.549], [1.341, 7.017, 0.766], [8.815, 2.446, 8.716], [0.648, 4.6, 9.983], [5.596, 4.77, 2.535], [10.223, 6.792, 3.234], [1.276, 9.451, 6.279]], "Si": [[1.282, 3.359, 0.65], [8.782, 6.62, 2.57], [1.017, 0.535, 5.314], [4.676, 1.675, 2.888], [2.416, 9.876, 2.773], [0.442, 4.778, 6.354], [8.161, 3.283, 7.459], [4.801, 4.382, 6.474], [6.417, 0.664, 0.424], [5.287, 8.059, 9.955], [0.086, 6.091, 0.062], [6.131, 5.376, 8.815]], "Ta": [[8.069, 7.937, 0.135], [9.087, 1.503, 2.48], [6.858, 4.043, 3.776], [4.671, 6.45, 2.46], [0.113, 8.045, 7.393], [2.482, 4.192, 3.8], [2.312, 2.276, 7.604], [8.038, 0.301, 5.671], [5.539, 1.279, 7.237], [4.694, 9.063, 4.734], [4.668, 2.748, 9.883], [9.586, 1.105, 9.726]]}}, "structure_relaxed_by_dft": {"cubic_cell_side_angstrom": 10.245, "positions_angstrom": {"Al": [[2.633, 8.279, 0.08], [3.044, 9.096, 7.591], [1.549, 7.063, 2.695]], "N": [[8.404, 3.101, 3.081], [5.171, 1.555, 1.213], [6.442, 9.201, 0.215], [4.006, 0.205, 3.436], [5.418, 7.618, 3.843], [6.035, 10.067, 5.897], [4.394, 2.947, 7.459], [5.954, 1.302, 9.084], [0.411, 6.457, 6.612], [8.003, 1.114, 0.86], [4.209, 7.431, 0.907], [2.906, 5.872, 3.09], [7.358, 1.959, 6.641], [5.289, 4.353, 9.95], [0.252, 1.95, 0.928], [8.965, 6.199, 0.984], [6.527, 6.899, 9.454]], "O": [[0.989, 1.239, 8.493], [3.704, 8.391, 6.143], [5.882, 2.359, 3.741], [2.479, 8.366, 3.403], [9.713, 7.033, 9.078], [9.224, 4.055, 6.527], [9.181, 9.441, 9.592], [2.6, 2.88, 9.979], [3.455, 2.741, 2.997], [2.288, 9.691, 1.187], [7.31, 4.45, 8.194], [0.899, 4.392, 4.819], [8.821, 9.019, 6.595], [2.037, 1.696, 5.767], [5.049, 5.57, 7.535], [8.235, 0.276, 3.767], [3.636, 4.412, 5.345], [1.211, 0.354, 3.653], [9.815, 1.088, 5.637], [6.215, 4.305, 5.578], [1.405, 3.95, 2.124], [1.717, 8.427, 8.629], [1.47, 3.895, 7.301], [7.946, 8.066, 2.06], [3.542, 0.571, 7.613], [4.096, 8.625, 9.013], [7.907, 5.749, 3.591], [1.362, 7.028, 0.803], [8.894, 2.483, 8.689], [0.651, 4.619, 9.993], [5.653, 4.873, 2.542], [10.187, 7.048, 3.268], [1.278, 9.435, 6.298]], "Si": [[1.243, 3.356, 0.646], [8.764, 6.714, 2.607], [1.02, 0.48, 5.308], [4.694, 1.694, 2.867], [2.5, 9.858, 2.792], [0.428, 4.772, 6.333], [8.161, 3.28, 7.461], [4.814, 4.375, 6.452], [6.401, 0.633, 0.397], [5.301, 8.043, 9.981], [0.122, 6.12, 0.081], [6.09, 5.345, 8.819]], "Ta": [[8.092, 7.896, 0.116], [9.011, 1.538, 2.426], [6.879, 4.107, 3.771], [4.637, 6.499, 2.543], [0.124, 8.052, 7.404], [2.464, 4.168, 3.776], [2.307, 2.217, 7.559], [8.031, 0.272, 5.638], [5.56, 1.293, 7.254], [4.726, 9.07, 4.771], [4.59, 2.712, 9.861], [9.603, 1.099, 9.695]]}}, "run_times": ["a learned potential's quench at 7 K/ps in LAMMPS, 4 melts to a run, 4 runs (398 to 401 atoms): 3,771 to 4,404 s each on 4 vCPUs (AMD EPYC).", "a learned potential's quench of 6 small cells in LAMMPS (82 atoms): 387 s on 4 vCPUs (AMD EPYC).", "r²SCAN relaxation, 6 runs (77 to 82 atoms): 45 to 210 s each on 16 vCPUs (AMD EPYC, Intel Xeon).", "r²SCAN single point, 6 runs (77 to 82 atoms): 7 to 14 s each on 16 vCPUs (AMD EPYC, Intel Xeon).", "HSE06 single point, 6 runs (77 to 82 atoms): 16 to 33 s each on 16 vCPUs (Intel Xeon)."]}